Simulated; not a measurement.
{"film": "amorphous Ga–Zn oxide (Ga:Zn = 2:1)", "defect": "a doubly ionised oxygen vacancy", "series": "Oxygen vacancies in whole cells of amorphous In–Ga–Zn oxides, from film to film", "method": "Plane-wave PAW DFT in our DFT code, at the one k-point (¼, ¼, ¼) and at the film's own fixed lattice. r²SCAN found the structures, with the middle of a smooth cutoff at 330 eV in the searches and then at 540 eV. HSE06, DD-PBE0 and HISS are single points at those structures, at 510 eV. DD-PBE0 has 1/ε∞ = 0.313 of exact exchange, by the film's calculated ε∞, and HISS is a double range-separated hybrid. An even number of electrons was relaxed without spin, and then tested for a lower magnetic state in r²SCAN, but not in the hybrids. \"HSE06, relaxed\" has each structure converged again in HSE06. The search alone was at the k-point (½, ½, ½). A site is named by the metals about its O in the perfect film. A vacancy's site is the O's place that is left over when all O are matched to those by the least movement. The vacancy was relaxed at every O, and again with each near O halfway into it. Further starts came from a learned potential, which relaxed nine hard shakes at every O, and annealed the 16 lowest sites for 16 ps at up to 900 K. The neutral vacancy was relaxed at every O and about the lowest ionised forms, with metals drawn together, but had no anneal of its own, which may raise the level. A neutral form counts only if it keeps its electrons, though one that gives them to the conduction band may lie lower. A minimum or a hop wasn't kept if its atoms that move over 0.5 Å (16 or more, for a neutral form) form a chain across the cell, and so join their own images. A glass can relax for good when it's disturbed. So at low or limiting minima the defect was undone and the film relaxed, and any gain of over 0.05 eV was added back there, and at each minimum that is nearer to that film than to the first. That test can miss a gain, so a low site may still owe some of its depth to one. It can also find a gain that a form hadn't taken, which puts that form too high. A vacancy's O was put back in its own place and in other holes, 24 of them for the lowest sites. Hops between those minima were then tried in rounds, the likeliest to carry the flow first, by nudged elastic bands, and each saddle was converged and relaxed down both sides. It gets the lesser of their gains, and lies no lower than either. A converged elastic band also joins its own ends, at its top, and a low one that failed to was run longer, with twice the images. A band can step over a narrow saddle or a gain, or pass through a minimum or a hop that spans the cell, and so may join its ends too low. A minimum's chain across the cell was counted from the first film. But once the search had ended, up to two refused minima of charge +2 were tested further, if they lay over 0.05 eV under the lowest and had no chain as counted from a film that had relaxed for good. Each was kept if it stayed that low after more tests for a gain, and also after allowing for its change against plain vacancies in a cell four times as large. A gain that those tests found was also added back at any kept minimum that is nearer to its film than to every earlier one. The long-range barrier is the top of the lowest way that was found from a site to its own periodic image, over the cell's lowest site, without the zero-point energy. The diffusivity D is that of one defect in equilibrium on the whole periodic network, as the mean of three axes. The search aims at the lowest way in any direction, so D is often that of one channel, which repeats from cell to cell. Rates are from harmonic transition-state theory with quantum modes and no thermal expansion, times Skodje and Truhlar's tunnelling factor for a parabolic barrier. A prefactor is one saddle's rate divided by exp(−barrier/kT), so it includes the zero-point energy, which the barrier leaves out. Every method's rate has r²SCAN's prefactor, in which any other mode within 15 cm⁻¹ of zero counts as 15. The modes are the whole cell's, at the search's settings. A site's share of the time includes its vibrations' free energy, and a rate from the lowest site counts only for that site's share. Only the sites and saddles that matter most were converged at 540 eV, and have their own hybrids and modes. The rest keep the search's energies, moved as those moved on average, though a hybrid can reorder them by a few tenths of an eV. A linear fit of ours, of the hybrids' energies to interatomic distances, then picked any further minima of charge +2 that a hybrid might put under the lowest, and up to three of those were converged too. One was passed over if it lay in another relaxed film, or if its own or a neighbour's undoing showed a gain in r²SCAN, or by that fit one of over half its depth in a hybrid. No value is the fit's. It also picked saddles to converge, where their assumed heights made a hybrid's way across seem too low or too high. A step's free energy is never taken as lower than that of either end. Where unconverged minima more than halved D in that way, the weightiest were converged too. A missed hop would make D too low, and a missed deeper site too high. A real film also has rarer and deeper sites than one cell, and other defects that trap, so fewer defects should move more slowly there. A formation energy has the Fermi level at the same method's conduction edge, with the atoms at rest, counts O from ½O₂ and H from ½H₂, and has Kumagai and Oba's correction for a charge's images, as the mean over the cell's converged structures at that charge. The level is the Fermi level at which the lowest forms that were found at the two charges tie, wherever they lie in the cell. It's counted from that edge, so one in the gap is negative. D is the vacancy's, as the net flow of O that it carries, and not a tracer's. D at the edge is for the Fermi level at the conduction edge, if the ionised vacancy freely becomes the cell's lowest neutral one, which is assumed not to move. That one's hops would raise it, and a lower neutral form would lower it. It leaves out the charge +1, and the change in vibrations between those two. In, Ga and Zn count as bonded to O within 2.65, 2.35 and 2.5 Å, and to H within 2.45, 2.2 and 2.25. A bond to O is broken or made if it passes that by 0.15 Å on both sides.", "film's_making": "The film is modelled by 8 cubic, periodic and stoichiometric cells of 168 atoms, with no surface and no hydrogen of their own. A learned potential cooled each from a melt, at 10 K/ps from 1,900 to 700 K, at no pressure. r²SCAN relaxed the cells to zero pressure, though a cube keeps a shear stress of about 1 GPa, and aged them: it put a vacancy (neutral, and +2) or a proton at each O, or a hydride beside each metal atom, relaxed, undid that and relaxed again, and kept any form that was over 0.04 eV lower with no O–O or metal–metal bond. A wider search can still find lower ones. A sputtered or ALD film isn't made so, and its structure may differ.", "known_errors": "An ionised vacancy's change fills much of so small a cell, so one cell's figures are rough. In six cells of different compositions, r²SCAN's search went on with more starts at every O, about 65% more hops and a longer anneal at 1,000 K. That found a lower way across in three, by 0.10 to 0.32 eV, and moved the barrier by 0.13 eV (root mean square; 9%) and D at 300 °C by 0.9 of a decade. In 12 cells the lowest site and the two weightiest saddles were converged again in a cell eight times as large, in r²SCAN at the lower cutoff and with no new search. The heights of 19 saddles moved by 0.27 eV (root mean square; 19% of the mean barrier), and by up to 0.8, while 5 didn't converge. None of those cells was of lowered density. A minimum that is nearer to several relaxed films than to the first takes the greatest of their gains, which may be too much. At the search's own sites every method takes r²SCAN's gain, which the lowest has in about a third of the cells. Some of a site's depth in a hybrid may be a gain of the film's that r²SCAN lacks. The remaining tests were of single hops in such films. At the full cutoff and with opposite finite differences, 12 hops' r²SCAN prefactors moved by 0.08 of a decade (root mean square; 20%), but the harmonic approximation itself wasn't tested. At the same structures, 31 r²SCAN barriers differed in VASP by 0.05 eV (root mean square; 6%). Against the RPA at the same structures, 36 barriers of defects with H were on average 12% lower in r²SCAN, and 7 to 8% in HSE06 and DD-PBE0, while HISS's scattered by 12%. For 24 of bare vacancies, the root mean square difference was 5% in HSE06 and DD-PBE0, 10% in r²SCAN and 14% in HISS.", "lab_check": "We found no measured barrier or rate that is known to be this defect's, so these values are unchecked. Models of films' anneals and transistors' drift that were built on like calculations have missed their tests against measurements.", "cell": {"name": "cell 4", "atoms": "Ga48 Zn24 O96", "side_Å": 12.8, "film's_density_g/cm³": 5.08, "defects_per_cm³": "5e+20"}, "search": "748 relaxations and 630 tried hops gave 556 minima and 299 saddles that were kept. Of those, 8 sites and 9 tops were converged at 540 eV and kept, which in r²SCAN at 300 °C have 97% of the defect's time and 90% of the resistance. The main ones are given.", "lowest_sites": [{"site": "O 99 (Ga4)", "film's_change": {"furthest_move": "Ga by 1.56 Å", "move_over_0.5_Å": "3 Ga, 3 Zn and 4 O", "bonds_broken": "2 Ga–O and 3 Zn–O", "bonds_made": "3 Ga–O and 3 Zn–O"}, "over_the_lowest_eV": {"r²SCAN": 0.0, "HSE06": 0.0, "DD-PBE0": 0.0, "HISS": 0.13, "HSE06, relaxed": 0.0}, "share_of_the_defect's_time_in_r²SCAN": {"100 °C": "20%", "400 °C": "9%"}}, {"site": "O 102 (Ga2Zn)", "film's_change": {"furthest_move": "Ga by 1.70 Å", "move_over_0.5_Å": "3 Ga, 5 Zn and 6 O", "bonds_broken": "4 Ga–O and 5 Zn–O", "bonds_made": "5 Ga–O and 6 Zn–O"}, "over_the_lowest_eV": {"r²SCAN": 0.04, "HSE06": 0.07, "DD-PBE0": 0.1, "HISS": 0.34, "HSE06, relaxed": 0.07}, "share_of_the_defect's_time_in_r²SCAN": {"100 °C": "40%", "400 °C": "22%"}}, {"site": "O 102 (Ga2Zn)", "film's_change": {"furthest_move": "Ga by 1.62 Å", "move_over_0.5_Å": "3 Ga, 4 Zn and 6 O", "bonds_broken": "4 Ga–O and 4 Zn–O", "bonds_made": "5 Ga–O and 4 Zn–O"}, "over_the_lowest_eV": {"r²SCAN": 0.12, "HSE06": 0.12, "DD-PBE0": 0.14, "HISS": 0.36, "HSE06, relaxed": 0.07}, "share_of_the_defect's_time_in_r²SCAN": {"100 °C": "14%", "400 °C": "25%"}, "notes": ["Converging it again in HSE06 moved an atom by 0.8 Å, to the same structure as another site, so the two count once in relaxed HSE06."]}, {"site": "O 141 (Ga2Zn)", "film's_change": {"furthest_move": "O by 1.41 Å", "move_over_0.5_Å": "6 O, 5 Ga and 4 Zn", "bonds_broken": "2 Ga–O and 4 Zn–O", "bonds_made": "4 Ga–O and 2 Zn–O"}, "over_the_lowest_eV": {"r²SCAN": 0.26, "HSE06": 0.18, "DD-PBE0": 0.03, "HISS": 0.0, "HSE06, relaxed": 0.19}, "share_of_the_defect's_time_in_r²SCAN": {"100 °C": "0%", "400 °C": "0%"}, "notes": ["The fit picked this site."]}], "lowest_way_across_in_r²SCAN": {"steps": 31, "sites": "O 141 (Ga2Zn), O 108 (Ga3Zn), O 155 (Ga3), O 151 (Ga2Zn), O 99 (Ga4), O 151 (Ga2Zn), O 102 (Ga2Zn), O 117 (Ga2Zn), O 106 (Ga3), O 136 (GaZn2), O 91 (GaZn2), O 141 (Ga2Zn)"}, "limiting_steps": [{"step": "the film rearranges about the defect", "top": "a saddle", "sites": ["Ga2Zn"], "O_moves_Å": 0.68, "film's_change": {"furthest_move": "Ga by 0.79 Å", "move_over_0.5_Å": "2 Ga, 2 O and 1 Zn", "bonds_broken": "1 Ga–O", "bonds_made": "1 Ga–O and 1 Zn–O"}, "moving_O's_metals": "Ga at 1.79 Å (4 O), Zn at 2.05 Å (5 O)", "atoms_within_3.5_Å_of_the_moving_O_xyz": "O 0.00 0.00 0.00; Ga 0.67 1.40 0.90; Zn 1.38 -1.45 -0.42; Ga -2.10 0.93 -0.55; Ga -1.65 -1.73 -0.79; O -1.66 -0.29 -1.97; O -2.60 -0.70 0.44; O -1.11 2.49 -0.67; O 1.19 -1.42 -2.36; O 2.12 0.70 2.01; O 1.44 -2.29 1.34; O -0.37 -3.01 -0.49; Ga -0.17 -0.51 -3.09; O -0.31 2.05 2.35; O 1.91 2.70 0.37", "imaginary_wavenumber_cm⁻¹": 76, "over_the_lowest_site_eV": {"r²SCAN": 1.47, "HSE06": 1.49, "DD-PBE0": 1.52, "HISS": 1.8, "HSE06, relaxed": 1.49}, "prefactor_from_r²SCAN's_lowest_site_THz": {"100 °C": 190.0, "200 °C": 160.0, "300 °C": 140.0, "400 °C": 130.0}, "share_of_the_network's_resistance_in_r²SCAN": {"100 °C": "31%", "400 °C": "25%"}}, {"step": "the film rearranges about the defect", "top": "a saddle", "sites": ["Ga2Zn", "Ga2Zn"], "O_moves_Å": 1.44, "film's_change": {"furthest_move": "O by 1.44 Å", "move_over_0.5_Å": "2 O and 1 Zn", "bonds_broken": "1 Ga–O and 1 Zn–O", "bonds_made": "1 Zn–O"}, "moving_O's_metals": "Ga at 1.80 Å (4 O), Ga at 1.96 Å (5 O), Zn at 2.46 Å (5 O)", "atoms_within_3.5_Å_of_the_moving_O_xyz": "O 0.00 0.00 0.00; Ga 0.91 1.35 0.77; Ga -1.64 0.75 -0.78; Zn 1.65 -1.68 -0.70; O -1.30 -0.49 -2.21; O -2.47 -0.96 0.11; Ga -1.47 -1.95 -1.08; O -0.80 2.42 -0.92; O -0.02 2.00 2.26; O 2.36 0.57 1.82; O 1.66 -2.34 1.08; O -0.10 -3.14 -0.74; Ga -2.26 -1.53 1.80; O 1.54 -1.43 -2.56; O 2.18 2.58 0.19; Ga 0.16 -0.64 -3.38", "imaginary_wavenumber_cm⁻¹": 82, "over_the_lowest_site_eV": {"r²SCAN": 1.43, "HSE06": 1.46, "DD-PBE0": 1.49, "HISS": 1.77, "HSE06, relaxed": 1.46}, "prefactor_from_r²SCAN's_lowest_site_THz": {"100 °C": 230.0, "200 °C": 200.0, "300 °C": 190.0, "400 °C": 180.0}, "share_of_the_network's_resistance_in_r²SCAN": {"100 °C": "20%", "400 °C": "19%"}}, {"step": "O moves into the vacancy", "top": "a saddle", "sites": ["GaZn2", "Ga2Zn"], "O_moves_Å": 2.08, "film's_change": {"furthest_move": "O by 2.08 Å", "move_over_0.5_Å": "2 O, 2 Zn and 2 Ga", "bonds_broken": "1 Ga–O and 1 Zn–O", "bonds_made": "2 Zn–O"}, "moving_O's_metals": "Ga at 1.78 Å (4 O), Zn at 1.84 Å (4 O)", "atoms_within_3.5_Å_of_the_moving_O_xyz": "O 0.00 0.00 0.00; Ga -1.29 -0.10 -1.22; Zn 0.43 -1.34 1.18; O -1.24 1.52 -2.05; O -2.91 -0.16 -0.17; O -1.35 -2.52 1.00; Ga -0.64 2.09 2.18; O 2.38 -1.95 0.69; O 2.91 0.05 -1.45; O 0.71 1.08 3.12; O -2.08 2.52 0.91; Zn -1.36 3.07 -0.88; Zn 2.68 -1.89 -1.22", "imaginary_wavenumber_cm⁻¹": 77, "over_the_lowest_site_eV": {"r²SCAN": 1.41, "HSE06": 1.43, "DD-PBE0": 1.43, "HISS": 1.65, "HSE06, relaxed": 1.43}, "prefactor_from_r²SCAN's_lowest_site_THz": {"100 °C": 13.0, "200 °C": 13.0, "300 °C": 14.0, "400 °C": 14.0}, "share_of_the_network's_resistance_in_r²SCAN": {"100 °C": "20%", "400 °C": "9%"}, "sets_the_barrier_in": ["r²SCAN", "HSE06", "DD-PBE0", "HISS", "HSE06, relaxed"]}], "long-range_barrier_eV": {"r²SCAN": 1.41, "HSE06": 1.43, "DD-PBE0": 1.43, "HISS": 1.65, "HSE06, relaxed": 1.43}, "its_range_across_methods": {"eV": 0.24, "percent_of_their_mean": 16}, "that_barrier_plus_the_lowest_site's_formation_energy_eV": {"r²SCAN": 4.56, "HSE06": 4.97, "DD-PBE0": 6.2, "HISS": 6.18, "HSE06, relaxed": 5.03}, "plainly_relaxed_vacancies_over_the_lowest_site_in_r²SCAN_eV": {"least": 0.31, "median": 1.74}, "level_(+2/0)_between_the_lowest_forms,_from_the_conduction_edge_eV": {"r²SCAN": -0.09, "HSE06": -0.36, "DD-PBE0": -0.92, "HISS": -0.7, "HSE06, relaxed": -0.38}, "diffusivity": {"100 °C": {"log10_of_D_in_cm²/s": {"r²SCAN": -20.4, "HSE06": -20.5, "DD-PBE0": -20.6, "HISS": -23.1, "HSE06, relaxed": -20.2}, "range_in_decades": 2.9, "log10_of_D_at_the_edge": {"r²SCAN": -22.1, "DD-PBE0": -45.1, "HISS": -42.2, "HSE06, relaxed": -30.2}}, "200 °C": {"log10_of_D_in_cm²/s": {"r²SCAN": -16.4, "HSE06": -16.6, "DD-PBE0": -16.7, "HISS": -18.6, "HSE06, relaxed": -16.1}, "range_in_decades": 2.5, "log10_of_D_at_the_edge": {"r²SCAN": -17.5, "HSE06": -23.5, "DD-PBE0": -35.7, "HISS": -33.5, "HSE06, relaxed": -23.8}}, "300 °C": {"log10_of_D_in_cm²/s": {"r²SCAN": -13.9, "HSE06": -14.0, "DD-PBE0": -14.1, "HISS": -15.6, "HSE06, relaxed": -13.5}, "range_in_decades": 2.1}, "400 °C": {"log10_of_D_in_cm²/s": {"r²SCAN": -12.1, "HSE06": -12.2, "DD-PBE0": -12.3, "HISS": -13.5, "HSE06, relaxed": -11.7}, "range_in_decades": 1.8, "log10_of_D_at_the_edge": {"r²SCAN": -12.5, "HSE06": -16.6, "DD-PBE0": -25.2, "HISS": -23.7, "HSE06, relaxed": -16.8}}}, "Arrhenius_fit_of_D": {"activation_energy_eV": {"r²SCAN": 1.38, "HSE06": 1.38, "DD-PBE0": 1.39, "HISS": 1.59, "HSE06, relaxed": 1.41}, "log10_of_D0_in_cm²/s": {"r²SCAN": -1.7, "HSE06": -1.8, "DD-PBE0": -1.9, "HISS": -1.6, "HSE06, relaxed": -1.1}}, "notes": ["In the search, the defect was undone at 66 minima of charge +2, and gains of up to 0.12 eV were added back at 2 of all 556.", "Of the minima that the fit picked, 1 was converged and kept; 2 were passed over for a likely gain of the film's, which wasn't added back."], "run_times": ["rough r²SCAN relaxations of a search, in our DFT code, 137 runs (168 atoms): 7 to 34 s each on one H200.", "rough r²SCAN searches for saddles, from guesses or nudged elastic bands, with their descents, in our DFT code, 134 runs (167 atoms): 27 to 140 s each on one H200.", "rough r²SCAN searches for saddles, from guesses or nudged elastic bands, with their descents, in our DFT code (167 atoms): 60 s on one H100.", "rough r²SCAN searches for saddles, from guesses or nudged elastic bands, with their descents, in our DFT code, 225 runs (167 atoms): 116 to 4,509 s each on 4 vCPUs (AMD EPYC, Intel Xeon).", "rough r²SCAN nudged elastic bands with twice the images, and their saddles and descents, in our DFT code (167 atoms): 500 s on 8 vCPUs (AMD EPYC).", "rough r²SCAN relaxations of a search, in our DFT code, 124 runs (168 atoms): 63 to 2,491 s each on 4 vCPUs (AMD EPYC, Intel Xeon).", "rough r²SCAN relaxations of a search, in our DFT code, 14 runs (168 atoms): 83 to 375 s each on 8 vCPUs (AMD EPYC, Intel Xeon).", "r²SCAN relaxation and single point, in our DFT code, 8 runs (167 atoms): 171 to 755 s each on 8 vCPUs (AMD EPYC, Intel Xeon).", "single points in HSE06, DD-PBE0, HISS, with the search for lower states, in our DFT code, 17 runs (167 atoms): 39 to 76 s each on one H100.", "HSE06 relaxation and single point, in our DFT code, 8 runs (167 atoms): 21 to 36 s each on one H100.", "the whole cell's rough r²SCAN force constants, by finite differences, in our DFT code, 17 runs (167 atoms): 118 to 169 s each on one H100.", "r²SCAN saddle search and single point, in our DFT code, 9 runs (167 atoms): 256 to 907 s each on 8 vCPUs (AMD EPYC, Intel Xeon).", "HSE06 saddle search and single point, in our DFT code, 9 runs (167 atoms): 28 to 38 s each on one H100.", "the molecule O₂ in each method, in our DFT code (2 atoms): 43 s on one H200."]}